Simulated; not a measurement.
{"material": "R-3 SbI₃(10-11) on I-43d Sc₄C₃(100)", "family": "junctions of semiconductors and insulators", "design": {"substrate": "Sc4C3", "film": "SbI3", "fit": 1}, "method": "One abrupt interface between two stoichiometric slabs in vacuum, at 0 K, with the film strained to the substrate. Indices are on the axes of each space group's standard setting. Each crystal was relaxed beforehand in r²SCAN+rVV10 in VASP. The learned potential PET-MAD ranked its faces and endings, and with D3 chose the arrangement, and but for magnetic metals and some other magnets set the film's thinning and inner displacements and each slab's far face, which DFT holds as they are. r²SCAN+rVV10 in our DFT code (PAW, 480 eV, dipole correction) relaxed up to 6 Å on each side of the interface, and the same atoms of each slab alone, for up to three pairs of endings. The values are those of the pair with the highest work of separation less the cost of its two cuts, which is the potential's less what the bare slabs gain in DFT. Band edges are those of the unstrained bulk crystals in HSE06, plus any spin–orbit shift from r²SCAN in VASP, lined up by the atoms' potentials in each slab's middle, and followed to the interface along any field there.", "check_against_measurements": {"summary": "The valence offsets were compared with published measurements on 103 pairs, whatever face was measured, and the conduction offsets on 40, many of them derived from measured gaps. They were 0.91 and 0.93 eV off (root mean square). Half of the valence offsets were within 0.38 eV, but 19 missed by over 1 eV, and the worst by 3.9 eV. Sorted afterwards, those with a face that is said to be made neutral by a partly filled plane, or with a warning of a field, did no better than predicting no change, and those with a gap of over 6 eV were about 1.2 eV off. The work and the dipole are unchecked. About a fifth of the library was added after this comparison: most of its magnets, ordered alloys and semimetals, every crystal of over 24 atoms, and those with Pr, Nd or a noble gas.", "properties": {"valence offset": {"bar": "missed, with a mean error in a change of 0.92 eV, against a bar of 0.35 and 1.76 for predicting no change", "least_change_taken_as_resolved": "0.95 eV"}, "conduction offset": {"bar": "missed, with a mean error in a change of 0.70 eV, against a bar of 0.35 and 1.42 for predicting no change", "least_change_taken_as_resolved": "0.95 eV"}}}, "known_limit": "Our DFT code often warns that a k-mesh, which is shifted off Γ, lacks the crystal's symmetry. For 107 bulk crystals with that warning, the HSE06 gaps were within 0.1 eV of VASP's. Its effect on the slabs is untested.", "warnings": ["Nothing tests how far the two crystals would react in time, or whether this interface could be grown. Other faces, endings or oxygen contents can give very different values."], "caution": "Some of these results are doubtful; see the notes after them.", "substrate": {"formula": "Sc4C3", "space_group": "I-43d", "lattice_lengths_A": [7.194, 7.194, 7.194], "face": "(100)", "cells_in_the_ending": 1, "outer_planes_before_relaxing": "C, Sc₂ at 0.4 Å, C at 0.9 Å, Sc₂ at 1.4 Å (the cut goes through a plane of C₂, and leaves it partly filled, with C)", "on_the_relaxed_bare_face": "each element's outermost atom lies at a depth of 0.0 Å for Sc and 0.6 Å for C", "hse06_gap_eV": 0.97, "r2scan_rvv10_gap_without_spin_orbit_coupling_eV": 0.53, "spin_orbit_coupling_included": false, "bare_ionisation_energy_eV": 2.75, "bare_electron_affinity_eV": 1.78}, "film": {"formula": "SbI3", "space_group": "R-3", "lattice_lengths_A": [7.431, 7.431, 20.74], "face": "(10-11)", "cells_in_the_ending": 1, "outer_planes_before_relaxing": "I, I at 1.0 Å, Sb at 1.5 Å, I at 2.1 Å", "on_the_relaxed_bare_face": "each element's outermost atom lies at a depth of 0.0 Å for I and 1.6 Å for Sb", "note": "The lattice lengths are the unstrained crystal's, and the bare levels the strained film's.", "hse06_gap_eV": 2.19, "r2scan_rvv10_gap_without_spin_orbit_coupling_eV": 2.27, "spin_orbit_coupling_included": true, "bare_ionisation_energy_eV": 6.28, "bare_electron_affinity_eV": 4.09}, "fit": "2 cells of SbI₃(10-11) on 2 of Sc₄C₃(100), with [1-210] along [001], in 103.5 Å² and 230 atoms; the film is strained by −0.6% and −3.2% in the plane and +1.4% along its normal", "values": {"valence_offset_eV": -2.0, "conduction_offset_eV": -0.78, "work_of_separation_J_per_m2": 1.58, "shortest_distance_across_A": 2.04, "interface_dipole_eV": 1.53, "alignment": "staggered (type II), with the lower conduction edge in SbI₃ and the higher valence edge in Sc₄C₃"}, "standard_errors": {}, "definitions": {"valence_offset_eV": "The film's valence edge less the substrate's.", "conduction_offset_eV": "The film's conduction edge less the substrate's.", "work_of_separation_J_per_m2": "The energy to part the interface into two relaxed slabs, with the film still strained.", "shortest_distance_across_A": "The shortest distance between an atom of the substrate and one of the film.", "interface_dipole_eV": "How far joining raises the film's levels against the substrate's, from where a common vacuum level puts them."}, "search": ["the learned potential PET-MAD, with D3's dispersion, relaxed 64 placings of 2 pairs of endings, and has a work of separation of 1.62 J/m² for this one", "Sc₄C₃ ends, before relaxing and in one cell of its face, in C, Sc₂ at 0.4 Å, C at 0.9 Å, Sc₂ at 1.4 Å (the cut goes through a plane of C₂, and leaves it partly filled, with C)", "SbI₃ ends, before relaxing and in one cell of its face, in I, I at 1.0 Å, Sb at 1.5 Å, I at 2.1 Å"], "other_endings": [], "bonding": "shortest distance across 2.04 Å (Sb–C, the film's atom first); contacts within 1.17 times their covalent radii and 0.7 Å of both atoms' shortest: Sb–C 1.0 per nm² at 2.04 Å, I–Sc 12.6 per nm² at 2.88–3.34 Å, Sb–Sc 1.0 per nm² at 3.15 Å", "structure": {"cell_A": [[7.194, 0.0, 0.0], [0.0, 14.388, 0.0], [0.0, 0.0, 56.0]], "symbols": "C Sc Sc C Sc Sc C C Sc Sc C Sc Sc C C Sc Sc C Sc Sc C C Sc Sc C Sc Sc C C Sc Sc C Sc Sc C C Sc Sc C Sc Sc C C Sc Sc C Sc Sc C C Sc Sc C Sc Sc C C Sc Sc C Sc Sc C C Sc Sc C Sc Sc C C Sc Sc C Sc Sc C C Sc Sc C Sc Sc C C Sc Sc C Sc Sc C C Sc Sc C Sc Sc C C Sc Sc C Sc Sc C C Sc Sc C Sc Sc C C Sc Sc C Sc Sc C C Sc Sc C Sc Sc C C Sc Sc C Sc Sc C C Sc Sc C Sc Sc C C Sc Sc C Sc Sc C C Sc Sc C Sc Sc C C Sc Sc C Sc Sc C C Sc Sc C Sc Sc C C Sc Sc C Sc Sc C C Sc Sc C Sc Sc C I I Sb I I Sb I I I I Sb I I Sb I I I I Sb I I Sb I I I I Sb I I Sb I I I I Sb I I Sb I I I I Sb I I Sb I I", "substrate_atoms": 182, "positions_from_the_learned_potential_A": [[6.37, 4.83, 7.42], [4.6, 5.8, 6.87], [6.26, 2.55, 7.34], [5.19, 0.57, 7.75], [3.02, 0.51, 8.37], [0.07, 6.89, 8.02], [2.95, 5.46, 8.54], [0.98, 1.9, 8.37], [3.4, 3.33, 8.98], [0.57, 4.15, 9.01], [5.49, 3.53, 9.75], [5.12, 5.69, 9.89], [5.67, 1.4, 10.05], [3.5, 1.03, 10.42], [0.06, 6.43, 10.25], [1.33, 1.52, 10.66], [2.22, 5.86, 10.74], [1.81, 3.69, 11.13], [6.8, 3.94, 11.79], [3.95, 3.26, 11.8], [6.37, 1.78, 12.2], [4.54, 5.43, 12.12], [6.83, 6.83, 12.51], [3.96, 0.36, 12.51], [1.8, 0.0, 13.04], [1.44, 2.16, 13.58], [2.16, 5.03, 13.58], [0.0, 4.5, 13.94], [3.6, 2.7, 13.94], [5.03, 5.03, 14.3], [5.76, 2.16, 14.3], [5.4, 0.0, 14.84], [3.24, 0.36, 15.38], [0.36, 6.83, 15.38], [2.7, 5.4, 15.74], [0.9, 1.8, 15.74], [3.24, 3.24, 16.1], [0.36, 3.96, 16.1], [5.4, 3.6, 16.64], [5.03, 5.76, 17.18], [5.76, 1.44, 17.18], [3.6, 0.9, 17.54], [0.0, 6.29, 17.54], [1.44, 1.44, 17.9], [2.16, 5.76, 17.9], [1.8, 3.6, 18.44], [6.83, 3.96, 18.98], [3.96, 3.24, 18.98], [6.29, 1.8, 19.34], [4.5, 5.4, 19.34], [6.83, 6.83, 19.7], [3.96, 0.36, 19.7], [1.8, 0.0, 20.24], [1.44, 2.16, 20.78], [2.16, 5.03, 20.78], [0.0, 4.5, 21.14], [3.6, 2.7, 21.14], [5.03, 5.03, 21.5], [5.76, 2.16, 21.5], [5.4, 0.0, 22.04], [3.24, 0.36, 22.57], [0.36, 6.83, 22.57], [2.7, 5.4, 22.94], [0.9, 1.8, 22.94], [3.24, 3.24, 23.3], [0.36, 3.96, 23.3], [5.4, 3.6, 23.83], [5.03, 5.76, 24.37], [5.76, 1.44, 24.37], [3.62, 0.94, 24.69], [7.16, 6.32, 24.73], [1.45, 1.42, 25.08], [2.14, 5.76, 25.11], [1.76, 3.61, 25.73], [6.78, 3.97, 26.16], [3.92, 3.22, 26.19], [6.32, 1.79, 26.56], [4.39, 5.38, 26.5], [6.73, 6.86, 26.95], [4.03, 0.34, 26.86], [1.88, 0.03, 27.17], [1.46, 2.14, 27.86], [1.93, 5.11, 27.96], [7.03, 4.65, 28.25], [3.66, 2.63, 28.34], [4.84, 4.93, 28.64], [5.85, 2.11, 28.74], [5.19, 14.34, 28.98], [3.26, 0.85, 29.68], [7.1, 6.34, 29.89], [0.87, 1.3, 29.84], [6.37, 12.03, 7.42], [4.6, 12.99, 6.87], [6.26, 9.75, 7.34], [5.19, 7.77, 7.75], [3.02, 7.7, 8.37], [0.07, 14.08, 8.02], [2.95, 12.66, 8.54], [0.98, 9.09, 8.37], [3.4, 10.52, 8.98], [0.57, 11.35, 9.01], [5.49, 10.73, 9.75], [5.12, 12.89, 9.89], [5.67, 8.6, 10.05], [3.5, 8.23, 10.42], [0.06, 13.63, 10.25], [1.33, 8.72, 10.66], [2.22, 13.05, 10.74], [1.81, 10.88, 11.13], [6.8, 11.14, 11.79], [3.95, 10.46, 11.8], [6.37, 8.98, 12.2], [4.54, 12.63, 12.12], [6.83, 14.03, 12.51], [3.96, 7.56, 12.51], [1.8, 7.19, 13.04], [1.44, 9.35, 13.58], [2.16, 12.23, 13.58], [0.0, 11.69, 13.94], [3.6, 9.89, 13.94], [5.03, 12.23, 14.3], [5.76, 9.35, 14.3], [5.4, 7.19, 14.84], [3.24, 7.56, 15.38], [0.36, 14.03, 15.38], [2.7, 12.59, 15.74], [0.9, 8.99, 15.74], [3.24, 10.43, 16.1], [0.36, 11.15, 16.1], [5.4, 10.79, 16.64], [5.03, 12.95, 17.18], [5.76, 8.63, 17.18], [3.6, 8.09, 17.54], [0.0, 13.49, 17.54], [1.44, 8.63, 17.9], [2.16, 12.95, 17.9], [1.8, 10.79, 18.44], [6.83, 11.15, 18.98], [3.96, 10.43, 18.98], [6.29, 8.99, 19.34], [4.5, 12.59, 19.34], [6.83, 14.03, 19.7], [3.96, 7.56, 19.7], [1.8, 7.19, 20.24], [1.44, 9.35, 20.78], [2.16, 12.23, 20.78], [0.0, 11.69, 21.14], [3.6, 9.89, 21.14], [5.03, 12.23, 21.5], [5.76, 9.35, 21.5], [5.4, 7.19, 22.04], [3.24, 7.56, 22.57], [0.36, 14.03, 22.57], [2.7, 12.59, 22.94], [0.9, 8.99, 22.94], [3.24, 10.43, 23.3], [0.36, 11.15, 23.3], [5.4, 10.79, 23.83], [5.03, 12.95, 24.37], [5.76, 8.63, 24.37], [3.61, 8.12, 24.71], [7.19, 13.47, 24.72], [1.45, 8.61, 25.08], [2.16, 12.95, 25.06], [1.78, 10.78, 25.76], [6.79, 11.19, 26.15], [3.96, 10.38, 26.18], [6.2, 9.04, 26.58], [4.44, 12.54, 26.49], [6.87, 14.03, 26.94], [3.96, 7.54, 26.88], [1.76, 7.31, 27.12], [1.44, 9.5, 27.84], [2.12, 12.33, 27.84], [0.02, 11.95, 28.21], [3.56, 9.83, 28.4], [5.02, 12.16, 28.58], [5.69, 9.27, 28.74], [5.15, 7.14, 28.99], [3.27, 7.93, 29.87], [7.0, 13.78, 30.08], [1.35, 7.31, 28.49], [3.57, 9.95, 49.13], [5.85, 6.7, 48.04], [4.55, 11.97, 47.53], [7.16, 10.49, 46.9], [2.28, 7.37, 45.86], [4.56, 5.75, 45.46], [3.62, 11.14, 45.02], [5.98, 7.95, 43.84], [0.01, 11.76, 42.85], [2.39, 8.59, 41.78], [4.79, 6.9, 41.29], [3.63, 12.38, 40.67], [5.95, 9.22, 39.77], [1.2, 7.51, 39.17], [3.6, 5.82, 38.68], [2.38, 9.84, 37.61], [7.07, 6.49, 36.63], [6.0, 10.62, 35.64], [0.97, 8.95, 35.23], [3.43, 6.8, 34.48], [2.24, 10.96, 33.3], [4.25, 8.87, 32.7], [7.11, 7.6, 32.48], [5.88, 11.13, 31.21], [7.17, 2.76, 49.13], [2.25, 13.9, 48.04], [0.96, 4.78, 47.53], [3.56, 3.3, 46.9], [5.88, 0.17, 45.86], [0.97, 12.94, 45.46], [0.03, 3.94, 45.02], [2.38, 0.75, 43.84], [3.6, 4.57, 42.85], [5.98, 1.4, 41.78], [1.2, 14.1, 41.29], [0.03, 5.18, 40.67], [2.35, 2.03, 39.77], [4.79, 0.32, 39.17], [0.01, 13.02, 38.68], [5.98, 2.65, 37.61], [3.68, 13.78, 36.3], [2.3, 3.22, 35.54], [4.59, 1.81, 35.18], [7.04, 14.13, 33.2], [5.72, 3.95, 31.52], [0.93, 2.1, 31.72], [3.51, 0.42, 32.48], [2.48, 5.16, 30.9]], "relaxed_positions_A": [[6.37, 4.83, 7.42], [4.6, 5.8, 6.87], [6.26, 2.55, 7.34], [5.19, 0.57, 7.75], [3.02, 0.51, 8.37], [0.07, 6.89, 8.02], [2.95, 5.46, 8.54], [0.98, 1.9, 8.37], [3.4, 3.33, 8.98], [0.57, 4.15, 9.01], [5.49, 3.53, 9.75], [5.12, 5.69, 9.89], [5.67, 1.4, 10.05], [3.5, 1.03, 10.42], [0.06, 6.43, 10.25], [1.33, 1.52, 10.66], [2.22, 5.86, 10.74], [1.81, 3.69, 11.13], [6.8, 3.94, 11.79], [3.95, 3.26, 11.8], [6.37, 1.78, 12.2], [4.54, 5.43, 12.12], [6.83, 6.83, 12.51], [3.96, 0.36, 12.51], [1.8, 0.0, 13.04], [1.44, 2.16, 13.58], [2.16, 5.03, 13.58], [0.0, 4.5, 13.94], [3.6, 2.7, 13.94], [5.03, 5.03, 14.3], [5.76, 2.16, 14.3], [5.4, 0.0, 14.84], [3.24, 0.36, 15.38], [0.36, 6.83, 15.38], [2.7, 5.4, 15.74], [0.9, 1.8, 15.74], [3.24, 3.24, 16.1], [0.36, 3.96, 16.1], [5.4, 3.6, 16.64], [5.03, 5.76, 17.18], [5.76, 1.44, 17.18], [3.6, 0.9, 17.54], [0.0, 6.29, 17.54], [1.44, 1.44, 17.9], [2.16, 5.76, 17.9], [1.8, 3.6, 18.44], [6.83, 3.96, 18.98], [3.96, 3.24, 18.98], [6.29, 1.8, 19.34], [4.5, 5.4, 19.34], [6.83, 6.83, 19.7], [3.96, 0.36, 19.7], [1.8, 0.0, 20.24], [1.44, 2.16, 20.78], [2.16, 5.03, 20.78], [0.0, 4.5, 21.14], [3.6, 2.7, 21.14], [5.03, 5.03, 21.5], [5.76, 2.16, 21.5], [5.4, 0.0, 22.04], [3.24, 0.36, 22.57], [0.36, 6.83, 22.57], [2.7, 5.4, 22.94], [0.9, 1.8, 22.94], [3.24, 3.24, 23.3], [0.36, 3.96, 23.3], [5.4, 3.6, 23.83], [5.03, 5.76, 24.37], [5.76, 1.44, 24.37], [3.62, 0.93, 24.69], [7.16, 6.32, 24.73], [1.45, 1.42, 25.08], [2.12, 5.75, 25.13], [1.76, 3.59, 25.7], [6.78, 3.98, 26.17], [3.91, 3.22, 26.2], [6.31, 1.8, 26.57], [4.39, 5.37, 26.5], [6.76, 6.89, 26.98], [4.03, 0.33, 26.87], [1.89, 0.03, 27.2], [1.43, 2.15, 27.86], [1.95, 5.13, 28.02], [7.04, 4.64, 28.27], [3.63, 2.64, 28.36], [4.86, 4.94, 28.64], [5.84, 2.11, 28.76], [5.17, 14.34, 29.01], [3.23, 0.87, 29.66], [7.1, 6.35, 29.9], [0.82, 1.29, 29.86], [6.37, 12.03, 7.42], [4.6, 12.99, 6.87], [6.26, 9.75, 7.34], [5.19, 7.77, 7.75], [3.02, 7.7, 8.37], [0.07, 14.08, 8.02], [2.95, 12.66, 8.54], [0.98, 9.09, 8.37], [3.4, 10.52, 8.98], [0.57, 11.35, 9.01], [5.49, 10.73, 9.75], [5.12, 12.89, 9.89], [5.67, 8.6, 10.05], [3.5, 8.23, 10.42], [0.06, 13.63, 10.25], [1.33, 8.72, 10.66], [2.22, 13.05, 10.74], [1.81, 10.88, 11.13], [6.8, 11.14, 11.79], [3.95, 10.46, 11.8], [6.37, 8.98, 12.2], [4.54, 12.63, 12.12], [6.83, 14.03, 12.51], [3.96, 7.56, 12.51], [1.8, 7.19, 13.04], [1.44, 9.35, 13.58], [2.16, 12.23, 13.58], [0.0, 11.69, 13.94], [3.6, 9.89, 13.94], [5.03, 12.23, 14.3], [5.76, 9.35, 14.3], [5.4, 7.19, 14.84], [3.24, 7.56, 15.38], [0.36, 14.03, 15.38], [2.7, 12.59, 15.74], [0.9, 8.99, 15.74], [3.24, 10.43, 16.1], [0.36, 11.15, 16.1], [5.4, 10.79, 16.64], [5.03, 12.95, 17.18], [5.76, 8.63, 17.18], [3.6, 8.09, 17.54], [0.0, 13.49, 17.54], [1.44, 8.63, 17.9], [2.16, 12.95, 17.9], [1.8, 10.79, 18.44], [6.83, 11.15, 18.98], [3.96, 10.43, 18.98], [6.29, 8.99, 19.34], [4.5, 12.59, 19.34], [6.83, 14.03, 19.7], [3.96, 7.56, 19.7], [1.8, 7.19, 20.24], [1.44, 9.35, 20.78], [2.16, 12.23, 20.78], [0.0, 11.69, 21.14], [3.6, 9.89, 21.14], [5.03, 12.23, 21.5], [5.76, 9.35, 21.5], [5.4, 7.19, 22.04], [3.24, 7.56, 22.57], [0.36, 14.03, 22.57], [2.7, 12.59, 22.94], [0.9, 8.99, 22.94], [3.24, 10.43, 23.3], [0.36, 11.15, 23.3], [5.4, 10.79, 23.83], [5.03, 12.95, 24.37], [5.76, 8.63, 24.37], [3.61, 8.13, 24.7], [7.19, 13.49, 24.73], [1.45, 8.61, 25.08], [2.16, 12.95, 25.08], [1.78, 10.78, 25.72], [6.79, 11.19, 26.16], [3.95, 10.37, 26.18], [6.18, 9.05, 26.58], [4.46, 12.53, 26.49], [6.89, 14.04, 26.96], [3.95, 7.52, 26.89], [1.74, 7.3, 27.1], [1.42, 9.48, 27.86], [2.12, 12.3, 27.86], [0.04, 11.95, 28.22], [3.55, 9.88, 28.39], [5.04, 12.16, 28.58], [5.65, 9.26, 28.74], [5.13, 7.13, 29.01], [3.28, 7.89, 29.9], [6.94, 13.78, 30.14], [1.39, 7.32, 28.52], [3.52, 9.97, 49.09], [5.8, 6.73, 48.0], [4.5, 12.0, 47.5], [7.1, 10.52, 46.87], [2.23, 7.39, 45.83], [4.51, 5.77, 45.43], [3.57, 11.16, 44.98], [5.92, 7.97, 43.81], [-0.05, 11.78, 42.82], [2.33, 8.61, 41.75], [4.74, 6.93, 41.25], [3.57, 12.4, 40.64], [5.9, 9.25, 39.74], [1.14, 7.53, 39.13], [3.55, 5.85, 38.65], [2.33, 9.87, 37.58], [7.01, 6.53, 36.66], [5.99, 10.72, 35.65], [0.92, 8.99, 35.16], [3.33, 6.82, 34.53], [2.18, 10.97, 33.3], [4.23, 8.84, 32.75], [6.99, 7.47, 32.6], [5.88, 11.07, 31.2], [7.12, 2.78, 49.09], [2.2, 13.92, 48.0], [0.9, 4.8, 47.5], [3.51, 3.32, 46.87], [5.83, 0.2, 45.83], [0.92, 12.96, 45.43], [-0.03, 3.97, 44.98], [2.33, 0.78, 43.81], [3.55, 4.59, 42.82], [5.93, 1.42, 41.75], [1.14, 14.12, 41.25], [-0.02, 5.21, 40.64], [2.3, 2.05, 39.74], [4.74, 0.34, 39.13], [-0.05, 13.04, 38.65], [5.92, 2.67, 37.58], [3.61, 13.74, 36.49], [2.27, 3.2, 35.48], [4.65, 1.92, 35.09], [6.99, 14.17, 33.22], [5.69, 3.9, 31.52], [0.93, 2.1, 31.73], [3.47, 0.38, 32.48], [2.46, 5.17, 30.95]], "largest_force_eV_per_A": 0.068}, "notes_on_the_results": {"warnings": ["Alone, the slab of Sc₄C₃ has states deep in its gap, as a face that isn't fully reconstructed does. Its bare levels, the dipole and the work may therefore be far from a real surface's, and so may the line-up where the crystals hardly bond.", "The slab of SbI₃ carries a field, by which its levels are put 0.16 eV lower at the interface than in its middle. The values are less sure for that.", "The joined cell has next to no gap in r²SCAN, so the offsets depend on how the states there are filled.", "The joined cell has rearranged, moving an atom of C in Sc₄C₃ by 2.4 Å and an atom of I in SbI₃ by 2.0 Å, and another search could end elsewhere.", "The crystals have begun to react or mix, and the values include that. These atoms have lost at least half of their shortest bonds to their own crystal, and are bonded to the other: 1 I of SbI₃ (from Sb to Sc).", "Alone, the slab of Sc₄C₃ has rearranged, moving an atom of C by 2.1 Å, much as in the joined cell. Its bare levels are that slab's, and the work is measured against it."]}, "run_times": ["structure search with the learned potential PET-MAD and D3 (230 atoms): 953 s on 16 vCPUs (AMD EPYC).", "r²SCAN+rVV10 potentials and edges of a bulk crystal in our DFT code, 2 runs (8 to 14 atoms): 7 to 11 s each on 16 vCPUs (AMD EPYC, Intel Xeon).", "HSE06 band edges of a bulk crystal in our DFT code, 2 runs (8 to 14 atoms): 14 to 41 s each on 16 vCPUs (AMD EPYC, Intel Xeon).", "r²SCAN+rVV10 relaxation of a slab in our DFT code, 3 runs (48 to 230 atoms): 81 to 3,482 s each on 16 vCPUs (Intel Xeon).", "r²SCAN+rVV10 single point of a slab in our DFT code, 3 runs (48 to 230 atoms): 67 to 754 s each on 16 vCPUs (Intel Xeon)."]}